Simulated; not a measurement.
{"title": "Ordered monolayers of R–Si(OH)₃ (R = benzyl) on 4H-SiC(0001), with one OH on each top Si atom", "method": "Plane-wave PAW DFT in VASP 6.6.1, at 0 K with no vibrations. rev-vdW-DF2 relaxed the structures, and r²SCAN+rVV10, optB88-vdW and BEEF-vdW are single points on those. The three vdW-DFs use VASP's recommended PAW datasets at 500 eV, and r²SCAN+rVV10 harder ones at 600 eV. The single points have real-space projectors, a dipole correction and on a metal a finer mesh of k-points than the relaxations. Smearing is Gaussian, of 0.15 eV on a metal and otherwise 0.03, and energies are extrapolated to none. At each density, rigid molecules with extended chains were packed from random starts, the learned potential PET-MAD-S with D3 relaxed and varied the best of those, and DFT relaxed the lowest few. The free molecule is the lowest of up to four conformers, with its chain extended.", "known_errors": "This kind of calculation missed our marks against measured monolayers, each of which was compared at its measured density, or else at the one with the lowest energy per molecule. For 33 layers the change of work function was off by 0.5 to 0.6 eV (69 to 87%, by the functional), mostly too negative, which is about as poor as guessing one value. Only 8 of those were measured from a clean face, and there rev-vdW-DF2 was off by 0.4 eV (56%). The tilts of 22 were off by 23° (109%), mostly too large. The thicknesses of 13 were off by 18%, and the densities of 18 by 19%, both mostly too small. The energies are unchecked. A second, harder search of 55 random layers found a packing over 0.1 eV lower for 3 of them, by up to 0.3 eV (16%). It moved their changes of work function, which depend strongly on the packing, by about 0.14 eV (12%) on average, and by up to 1.6 eV. Finer k-points moved 16 layers' energies by at most 0.02 eV (0.3% on average). The layer is a perfect crystal with at most three molecules in its cell, on a flat face. So small a cell can space the heads unevenly, which overstates a layer's crowding. A real layer has disordered chains, domains and pinholes, and may rebuild the face, as thiolates do on Cu, Ag and Au by binding adatoms. The search started from the stated form of the head, with acidic protons free to move, so another form may be lower. No barrier to forming the layer, or to its falling apart, was calculated. The energies leave out the entropy that a gas loses on binding, and any solvent, so they don't by themselves say which density forms. Its silanols aren't condensed with each other, as a real silane layer's partly are.", "face": {"name": "4H-SiC(0001), with one OH on each top Si atom", "made": "The slab was cut from the bulk crystal, with 4 bilayers and an H-capped back. The lowest bilayer and its H are held. The best arrangements from annealing with the learned potential PET-MAD-S were at most 0.01 eV lower in DFT. It keeps the lattice constants of r²SCAN+rVV10, and was relaxed again in each layer's own cell.", "reference": "In some cells the clean face takes another form, which in rev-vdW-DF2 lowers its energy by 0.17 eV per nm², and changes its work function by +0.25 eV. The energies and changes of work function all count from that form, whose gain per area and vacuum level are from runs in one such cell.", "caveat": "The full, ordered layer is an idealised ending. It ends on a hexagonally stacked bilayer, which is one of this polytype's two sorts of terrace."}, "molecule": {"formula": "C₇H₁₀O₃Si", "smiles": "O[Si](O)(O)Cc1ccccc1", "R": "benzyl"}, "equation": "O–H* + R–Si(OH)₃ → O–Si(OH)₂R* + H₂O", "notation": "* marks what is on the face, and a negative energy is downhill from the clean face and the gas. A tilt is from the face's normal, and the thickness runs from the clean face's highest atom to each molecule's highest, both other than H, and is averaged over the cell's molecules. The change of work function is that of the vacuum level over the face, against that under the slab. It leaves out band bending.", "layers": [{"molecules_per_nm²": 4.88, "area_per_molecule_Å²": 20.5, "molecules_in_the_cell": 2, "k_points": "2×3", "energy_of_the_equation_per_molecule_eV": {"rev-vdW-DF2": 0.03, "r²SCAN+rVV10": -0.05, "optB88-vdW": -0.21, "BEEF-vdW": 0.85}, "energy_per_area_in_rev-vdW-DF2_eV_per_nm²": 0.1, "change_of_work_function_eV": {"rev-vdW-DF2": -0.15, "r²SCAN+rVV10": -0.11, "optB88-vdW": -0.16, "BEEF-vdW": -0.17}, "tilt_of_each_tail_degrees": [5, 19], "thickness_Å": 7.1, "each_molecule's_bonds_to_the_face_Å": ["Si–O 1.70", "Si–O 1.63"], "packings_relaxed_with_the_potential": 80, "DFT's_other_packings_above_it_eV_per_molecule": [0.01, 0.07]}, {"molecules_per_nm²": 4.07, "area_per_molecule_Å²": 24.6, "molecules_in_the_cell": 2, "k_points": "2×3", "energy_of_the_equation_per_molecule_eV": {"rev-vdW-DF2": -0.62, "r²SCAN+rVV10": -0.71, "optB88-vdW": -0.89, "BEEF-vdW": -0.14}, "energy_per_area_in_rev-vdW-DF2_eV_per_nm²": -2.5, "change_of_work_function_eV": {"rev-vdW-DF2": 0.82, "r²SCAN+rVV10": 0.86, "optB88-vdW": 0.82, "BEEF-vdW": 0.81}, "tilt_of_each_tail_degrees": [16, 16], "thickness_Å": 6.9, "each_molecule's_bonds_to_the_face_Å": ["Si–O 1.66", "Si–O 1.66"], "packings_relaxed_with_the_potential": 80, "DFT's_other_packings_above_it_eV_per_molecule": [0.01, 0.19]}, {"molecules_per_nm²": 3.49, "area_per_molecule_Å²": 28.7, "molecules_in_the_cell": 2, "k_points": "2×3", "energy_of_the_equation_per_molecule_eV": {"rev-vdW-DF2": -0.75, "r²SCAN+rVV10": -0.78, "optB88-vdW": -0.99, "BEEF-vdW": -0.28}, "energy_per_area_in_rev-vdW-DF2_eV_per_nm²": -2.6, "change_of_work_function_eV": {"rev-vdW-DF2": 0.4, "r²SCAN+rVV10": 0.44, "optB88-vdW": 0.39, "BEEF-vdW": 0.4}, "tilt_of_each_tail_degrees": [27, 19], "thickness_Å": 6.7, "each_molecule's_bonds_to_the_face_Å": ["Si–O 1.65", "Si–O 1.65"], "packings_relaxed_with_the_potential": 80, "DFT's_other_packings_above_it_eV_per_molecule": [0.06, 0.19]}], "between_the_densities": {"molecules_per_nm²_with_the_lowest_energy_per_molecule": {"rev-vdW-DF2": 3.49, "r²SCAN+rVV10": 3.49, "optB88-vdW": 3.49, "BEEF-vdW": 3.49}, "one_density_is_within_0.05_eV_of_the_lowest_in_every_method": true, "energy_of_each_added_molecule_eV": {"from 3.49 to 4.07 per nm²": {"rev-vdW-DF2": 0.2, "r²SCAN+rVV10": -0.2, "optB88-vdW": -0.3, "BEEF-vdW": 0.7}, "from 4.07 to 4.88 per nm²": {"rev-vdW-DF2": 3.3, "r²SCAN+rVV10": 3.3, "optB88-vdW": 3.2, "BEEF-vdW": 5.8}}, "note": "An added molecule's energy is a small difference between two layers, which magnifies their errors several times."}, "structure_of_one_layer": {"molecules_per_nm²": 3.49, "cell_Å": [[-7.989, -7.687, 0.0], [2.663, -4.612, 0.0], [0.0, 0.0, 42.0]], "atoms_Å": ["C -5.33 -9.22 2.10 held", "H -5.33 -9.22 1.00 held", "Si -4.44 -7.69 2.73 held", "C -4.44 -7.69 4.63", "Si -5.33 -9.23 5.27", "C -5.33 -9.23 7.17", "Si -3.55 -9.22 7.79", "C -3.55 -9.22 9.68", "Si -5.31 -9.21 10.34", "O -5.17 -9.13 11.98", "H -5.72 -9.70 12.62", "C -2.66 -7.69 2.10 held", "H -2.66 -7.69 1.00 held", "Si -1.78 -6.15 2.73 held", "C -1.77 -6.15 4.62", "Si -2.66 -7.69 5.25", "C -2.66 -7.69 7.13", "Si -0.89 -7.69 7.77", "C -0.88 -7.69 9.66", "Si -2.64 -7.69 10.31", "O -2.50 -7.74 11.95", "C -5.33 -6.15 2.10 held", "H -5.33 -6.15 1.00 held", "Si -4.44 -4.61 2.73 held", "C -4.44 -4.62 4.62", "Si -5.33 -6.15 5.26", "C -5.33 -6.15 7.15", "Si -3.55 -6.16 7.77", "C -3.54 -6.17 9.66", "Si -5.31 -6.14 10.29", "O -5.08 -6.04 11.92", "H -5.77 -6.18 12.63", "C 0.00 -6.15 2.10 held", "H 0.00 -6.15 1.00 held", "Si 0.89 -4.61 2.73 held", "C 0.89 -4.61 4.63", "Si 0.00 -6.15 5.25", "C 0.00 -6.15 7.14", "Si -0.89 -1.53 7.79", "C -0.89 -1.53 9.68", "Si 0.01 -6.16 10.29", "O 0.22 -6.18 11.94", "H -0.52 -6.19 12.61", "C -2.66 -4.61 2.10 held", "H -2.66 -4.61 1.00 held", "Si -1.78 -3.08 2.73 held", "C -1.77 -3.08 4.63", "Si -2.66 -4.61 5.25", "C -2.66 -4.62 7.14", "Si -0.89 -4.62 7.78", "C -0.89 -4.62 9.69", "Si -2.67 -4.62 10.26", "O -2.76 -4.67 11.93", "H -3.66 -5.07 12.15", "C 0.00 -3.08 2.10 held", "H 0.00 -3.07 1.00 held", "Si 0.89 -1.54 2.73 held", "C 0.89 -1.54 4.63", "Si 0.00 -3.07 5.27", "C 0.00 -3.08 7.16", "Si 1.77 -3.08 7.83", "C -6.22 -10.76 9.77", "Si -0.03 -3.08 10.30", "O -0.24 -3.07 11.97", "H -1.06 -2.55 12.21", "C 0.00 -0.00 2.10 held", "H 0.00 0.00 1.00 held", "Si -4.44 -10.76 2.73 held", "C -4.44 -10.76 4.63", "Si -0.00 0.00 5.27", "C -0.00 0.01 7.16", "Si -6.21 -7.68 7.80", "C -6.22 -7.68 9.71", "Si -7.98 -7.70 10.36", "O -7.91 -7.79 12.00", "Si 2.64 -4.29 13.60", "O 4.08 -3.61 14.04", "O 1.63 -2.98 13.66", "C 2.05 -5.62 14.77", "C 1.79 -4.98 16.12", "C 0.53 -4.46 16.44", "C 0.31 -3.85 17.68", "C 1.35 -3.75 18.61", "C 2.61 -4.27 18.30", "C 2.83 -4.88 17.06", "H 4.87 -4.10 14.38", "H 0.79 -3.09 13.10", "H 2.79 -6.42 14.85", "H 1.11 -6.05 14.36", "H -0.29 -4.55 15.73", "H -0.68 -3.45 17.92", "H 1.18 -3.27 19.57", "H 3.43 -4.20 19.02", "H 3.82 -5.30 16.83", "Si -2.49 -7.58 13.59", "O -1.74 -6.13 13.87", "O -4.09 -7.71 14.00", "C -1.51 -8.76 14.66", "C -1.87 -8.48 16.11", "C -3.01 -9.04 16.69", "C -3.36 -8.73 18.01", "C -2.57 -7.85 18.76", "C -1.42 -7.30 18.19", "C -1.08 -7.61 16.87", "H -2.08 -5.39 13.29", "H -4.52 -8.14 13.21", "H -0.43 -8.58 14.51", "H -1.73 -9.80 14.41", "H -3.65 -9.71 16.11", "H -4.26 -9.17 18.45", "H -2.85 -7.60 19.79", "H -0.79 -6.61 18.76", "H -0.18 -7.16 16.43"]}, "run_times": ["rev-vdW-DF2 relaxation of a molecule in VASP, with the learned potential PET-MAD-S choosing the steps, 3 runs (21 atoms): 445 to 643 s each on 32 vCPUs (AMD EPYC, Intel Xeon).", "single points of a molecule in VASP, in rev-vdW-DF2, optB88-vdW, BEEF-vdW (21 atoms): 309 s on 32 vCPUs (AMD EPYC).", "single points of a molecule in VASP, in r²SCAN+rVV10 (21 atoms): 281 s on 32 vCPUs (AMD EPYC).", "rev-vdW-DF2 relaxation of a molecule in VASP, with the learned potential PET-MAD-S choosing the steps (3 atoms): 206 s on 8 vCPUs (AMD EPYC).", "single points of a molecule in VASP, in rev-vdW-DF2, optB88-vdW, BEEF-vdW (3 atoms): 410 s on 8 vCPUs (AMD EPYC).", "single points of a molecule in VASP, in r²SCAN+rVV10 (3 atoms): 295 s on 8 vCPUs (AMD EPYC).", "search over packings with the learned potential PET-MAD-S and D3, 3 runs (91 to 113 atoms): 534 to 680 s each on 32 vCPUs (AMD EPYC).", "rev-vdW-DF2 relaxation in VASP, with the learned potential PET-MAD-S choosing the steps, 16 runs (55 to 113 atoms): 186 to 847 s each on 32 vCPUs (AMD EPYC, Intel Xeon).", "single points in VASP, in rev-vdW-DF2, optB88-vdW, BEEF-vdW, 6 runs (55 to 113 atoms): 219 to 566 s each on 32 vCPUs (AMD EPYC, Intel Xeon).", "single points in VASP, in r²SCAN+rVV10, 6 runs (55 to 113 atoms): 235 to 619 s each on 32 vCPUs (AMD EPYC, Intel Xeon).", "single points in VASP, in rev-vdW-DF2, with spin, 3 runs (91 to 113 atoms): 177 to 492 s each on 32 vCPUs (AMD EPYC, Intel Xeon)."]}